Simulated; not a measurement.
{"reaction": "SiHCl3 + OH → SiCl3 + H2O", "what": "Abstraction in the gas: OH takes H from Si.", "about": "One reaction of two uncharged molecules in the gas. The first is a precursor for atomic layer or chemical vapour deposition, a fragment of one or the product of its earlier exchanges, and the other a co-reactant, etchant, by-product or radical that it may meet. Such reactions run where doses overlap, and are only analogues of those on a surface. The reaction was listed by rule, so the same pair may react faster in another way, and its molecules may never have been made. Each is taken as a monomer, though some, such as BH3 and many of Al's, dimerise. Formulas show which atoms are joined, and no multiple bonds.", "method": {"program": "PySCF 2.15.1, in Gaussian basis sets with density fitting. Elements beyond Kr have scalar-relativistic core potentials, and lighter ones no relativity.", "search": "The learned potential OrbMol-v2 searched each molecule's shapes, conformers and spins. It sought the path from random guesses with the bonds half made, and by drawing the free molecules together, and followed each saddle down on both sides. Isomers of one complex are taken to interconvert freely.", "structures": "The lowest few forms of each molecule and the lowest path's saddles were relaxed in ωB97X-D3(BJ), in def2-TZVP with def2-SVP on C and H. So were that path's intermediates, and the reactants' complex and the deepest one where the potential binds them by over 34 kJ/mol, in one whole spin. That functional also gave the harmonic vibrations (by finite differences), the dipoles, the Mayer bond orders and the Hirshfeld charges, whose free atoms are spherical, spin-restricted Hartree–Fock ones.", "energies": "Single points on those structures in def2-TZVPD, with no counterpoise correction. ωB97M-V is the main method, and each molecule has the spin that is lowest in it. Open shells are unrestricted, and so is a singlet saddle, pair's complex or molecule with a partly filled d shell, where ωB97X-D3(BJ) finds that lower. Those states were tested for stability only in that functional, from which the others start. The d⁰ molecules of Cr, Ru and Os were tested too, unless a doubt says otherwise, but are taken as open shells only where all four functionals prefer that by 8 kJ/mol or more, since exact exchange favours it. Other singlet molecules are restricted and untested. r²SCAN has no exact exchange, and usually puts barriers too low. Spin–orbit coupling is left out, but for the levels of free O, OH and halogen atoms, which are from separate first-order PBE0 runs in our DFT code.", "CCSD(T)": "On restricted Hartree–Fock orbitals with a frozen core, in def2-TZVPP, plus MP2's change on going to def2-QZVPP. It isn't extrapolated to a complete basis. Transition metals' outer s and p shells, and the d shells of Ga to Br and In to I, are correlated in these valence bases with no counterpoise correction, which overbinds their saddles and complexes (by up to 26 kJ/mol, or 39%, in a few tests in MP2).", "thermal_terms": "Ideal gases at 1 bar, of rigid rotors with unscaled harmonic vibrations, each in one conformer. The entropy of modes under about 100 cm⁻¹ is damped by Grimme's formula. All the methods share these terms."}, "known_errors": ["Against measurements on small molecules, ωB97M-V missed three of our five marks. Its reaction enthalpies are off by 7 kJ/mol on average (8%) in 27 cases with no transition metal, which passed, and by 20 (24%) in 14 with one, which missed. Its 16 rates of abstraction are off threefold on average, which passed. Its 12 other rates are off twentyfold, and their changes between like cases by 106%, which missed. The worst are its only two of transition metals: Ti(NMe2)4 with NH3 is ten million times too slow, for no known reason, and Fe(CO)4 with H2, which changes spin, 20,000 times too fast. Its 20 activation energies are off by 7 kJ/mol (42%), which missed. In that order CCSD(T), which lacks that Ti case, is off by 6%, 16%, elevenfold, eightfold and 21%. Four more cases have no calculated rate. Nearly all the rates are of silanes and germanes, and none is of Mo, W, Ru, Rh or Ir, nor of an exchange between centres, a silylation, an addition to an oxo or a transfer of O.", "In 47 random cases with a rate, most of them small, a separate search from other random starts gave one over ten times higher in 1 (2%), by 300,000 times, and over ten times lower in 2.", "DFT refines only the potential's lowest saddle for a stage, unless that fails. "], "molecules": {"SiHCl3": {"spin": "singlet", "reacting_bonds": ["Si–H 1.47 Å, order 0.94"], "charges_e": ["Si +0.35"], "dipole_D": 0.83, "symmetry_number": 3}, "OH": {"spin": "doublet", "dipole_D": 1.75, "symmetry_number": 1}, "SiCl3": {"spin": "doublet", "dipole_D": 0.59, "symmetry_number": 3}, "H2O": {"spin": "singlet", "reacting_bonds": ["O–H 0.96 Å, order 1.00"], "dipole_D": 2.05, "symmetry_number": 2}}, "reaction_enthalpy_at_298_K_kJ_mol": {"ωB97M-V": -101.4, "PW6B95-D3(BJ)": -110.4, "PBE0-D3(BJ)": -113.1, "r²SCAN-D4": -113.5, "CCSD(T)": -105.9, "range": "12.1 kJ/mol, 11% of their mean size", "signs": "agree"}, "of_which_zero_point_kJ_mol": 9.2, "reaction_entropy_at_298_K_J_mol_K": 10.8, "ωB97M-V_reaction_free_energy_at_1_bar_kJ_mol": {"100 °C": -105.4, "200 °C": -106.3, "300 °C": -107.2, "400 °C": -107.9}, "paths": [{"whole_spin": "doublet", "tries": 312, "path": "The lowest found, which DFT didn't confirm whole, so it has no rate. A lower one may exist.", "stages": [{"no_saddle_in_DFT": "The potential has one between the reactants' complex and the products' complex. DFT converged one from it, but its descents didn't reach those minima.", "electronic_energy_of_the_potentials_saddle_over_the_free_reactants_kJ_mol": {"ωB97M-V": -1.1, "PW6B95-D3(BJ)": -7.6, "PBE0-D3(BJ)": -10.1, "r²SCAN-D4": -15.3, "range": "14.2 kJ/mol, 167% of their mean size", "signs": "too near zero to tell"}}]}], "run_times": ["search over shapes, conformers and spins, with the learned potential OrbMol-v2, 4 runs (2 to 5 atoms): 9 to 15 s each on 4 vCPUs (AMD EPYC, Intel Xeon).", "ωB97X-D3(BJ) relaxations and vibrations, and single points in four functionals, in PySCF (5 atoms): 83 s on 8 vCPUs (Intel Xeon).", "ωB97X-D3(BJ) relaxations and vibrations, and single points in four functionals, in PySCF, 3 runs (2 to 4 atoms): 7 to 217 s each on 4 vCPUs (AMD EPYC).", "search for a reaction's path, with the learned potential OrbMol-v2, 2 runs (7 atoms): 130 to 224 s each on 16 vCPUs (AMD EPYC).", "ωB97X-D3(BJ) saddle search and vibrations, and single points in four functionals, in PySCF (7 atoms): 1,117 s on 8 vCPUs (AMD EPYC).", "CCSD(T) in a triple-zeta basis, and MP2 in that and a quadruple-zeta one, in PySCF, 3 runs (2 to 5 atoms): 5 to 143 s each on 4 vCPUs (AMD EPYC).", "CCSD(T) in a triple-zeta basis, and MP2 in that and a quadruple-zeta one, in PySCF (4 atoms): 302 s on 8 vCPUs (AMD EPYC)."]}